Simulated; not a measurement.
{"series": "Ordered monolayers: R = dodecyl; bare β-Ga₂O₃(010), rebuilt into ridges; 1.46 molecules per nm²", "what_changes": "the head", "about": "These values are gathered from the members' own records, and the series may have further members that aren't given here. A pair of members is compared in the methods that have both. The methods disagree on it if two put it in opposite orders, each by more than any stated margin, and it's otherwise too close to tell if one is within that margin. Signs are counted likewise. A percentage is null where the mean size is within the margin. Agreement between methods doesn't show that they're right.", "quantities": [{"quantity": "the energy of the equation, per molecule, in eV", "methods_and_checks": ["Plane-wave PAW DFT in VASP 6.6.1, at 0 K with no vibrations. rev-vdW-DF2 relaxed the structures, and r²SCAN+rVV10, optB88-vdW and BEEF-vdW are single points on those. These calculations missed our marks against measured monolayers, as their changes of work function are off by 69 to 87%, mostly too negative, and their energies are unchecked. A second, harder search of 55 random layers found a packing over 0.1 eV lower for 3 of them, by up to 0.3 eV (16%). It moved their changes of work function, which depend strongly on the packing, by about 0.14 eV (12%) on average, and by up to 1.6 eV."], "members": [{"member": "R–COOH → RCOO* + H*", "note": "One of the face's Ga has moved by 1.0 Å under the layer, and the values include that change of the face.", "rev-vdW-DF2": -3.2, "r²SCAN+rVV10": -3.67, "optB88-vdW": -3.7, "BEEF-vdW": -2.61}, {"member": "R–NH₂ → RNH₂*", "rev-vdW-DF2": -2.67, "r²SCAN+rVV10": -2.97, "optB88-vdW": -3.12, "BEEF-vdW": -2.2}, {"member": "R–OH → RO* + H*", "note": "One of the face's Ga has moved by 1.2 Å under the layer, and the values include that change of the face.", "rev-vdW-DF2": -2.87, "r²SCAN+rVV10": -3.29, "optB88-vdW": -3.33, "BEEF-vdW": -2.27}, {"member": "R–PO(OH)₂ → RPO₃H* + H*", "note": "Protons moved as it relaxed. In each cell the molecules have given 2 to the face, where by the equation they give 1. The values are of the relaxed structure. One of the face's Ga has moved by 1.3 Å under the layer, and the values include that change of the face.", "rev-vdW-DF2": -4.75, "r²SCAN+rVV10": -5.45, "optB88-vdW": -5.3, "BEEF-vdW": -3.95}, {"member": "R–SH → RS* + H*", "rev-vdW-DF2": -2.77, "optB88-vdW": -3.21, "BEEF-vdW": -2.35}, {"member": "R–SO₃H → RSO₃* + H*", "rev-vdW-DF2": -3.87, "r²SCAN+rVV10": -4.51, "optB88-vdW": -4.43, "BEEF-vdW": -3.12}]}, {"quantity": "the change of work function, in eV", "methods_and_checks": ["Plane-wave PAW DFT in VASP 6.6.1, at 0 K with no vibrations. rev-vdW-DF2 relaxed the structures, and r²SCAN+rVV10, optB88-vdW and BEEF-vdW are single points on those. These calculations missed our marks against measured monolayers, as their changes of work function are off by 69 to 87%, mostly too negative, and their energies are unchecked. A second, harder search of 55 random layers found a packing over 0.1 eV lower for 3 of them, by up to 0.3 eV (16%). It moved their changes of work function, which depend strongly on the packing, by about 0.14 eV (12%) on average, and by up to 1.6 eV."], "members": [{"member": "R–COOH → RCOO* + H*", "note": "One of the face's Ga has moved by 1.0 Å under the layer, and the values include that change of the face."}, {"member": "R–NH₂ → RNH₂*", "rev-vdW-DF2": -1.83, "r²SCAN+rVV10": -1.86, "optB88-vdW": -1.83, "BEEF-vdW": -1.83}, {"member": "R–OH → RO* + H*", "note": "One of the face's Ga has moved by 1.2 Å under the layer, and the values include that change of the face.", "rev-vdW-DF2": -1.34, "r²SCAN+rVV10": -1.37, "optB88-vdW": -1.34, "BEEF-vdW": -1.31}, {"member": "R–PO(OH)₂ → RPO₃H* + H*", "note": "Protons moved as it relaxed. In each cell the molecules have given 2 to the face, where by the equation they give 1. The values are of the relaxed structure. One of the face's Ga has moved by 1.3 Å under the layer, and the values include that change of the face.", "rev-vdW-DF2": -2.06, "r²SCAN+rVV10": -2.1, "optB88-vdW": -2.06, "BEEF-vdW": -2.03}, {"member": "R–SH → RS* + H*"}, {"member": "R–SO₃H → RSO₃* + H*", "rev-vdW-DF2": -2.18, "r²SCAN+rVV10": -2.25, "optB88-vdW": -2.19, "BEEF-vdW": -2.16}]}]}